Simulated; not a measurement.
{"reaction": "MoCp2 + SiH(OSiH3)3 → MoH(Si(OSiH3)3)Cp2", "site": "SiH(OSiH3)3 stands for a hydride. The surface is silica.", "fragment": "MoCp2 is a fragment of the precursor MoH2Cp2, and the cost of making it is left out.", "what": "Oxidative addition. It breaks H–Si, and makes Mo–H and Mo–Si.", "abbreviations": {"Cp": "cyclopentadienyl, C5H5"}, "about": "In area-selective deposition, unwanted growth often starts at a few sites or flaws of the surface that should stay bare. This is one first reaction at such a site, of a precursor, a fragment of one, an inhibitor, a co-reactant or a by-product. The second reactant is a small molecule that stands for one site of a surface, and its other groups only cap the bonds that would go on into the solid. It's free in the gas, so it lacks the solid's stiffness, crowding and neighbouring sites, and a cap that bends round and binds can set a value or a trend. Each molecule is taken as a monomer, though some dimerise, as many of Al's do. The entropies and rates are those of two free molecules, so they don't give a chance of sticking to a surface. The reaction was listed by rule, so the same pair may react faster in another way, and its molecules may never have been made. A complex may be held by a cap, and needn't be the lowest. Formulas show which atoms were joined at the start, and no multiple bonds.", "method": {"program": "PySCF 2.15.1, in Gaussian basis sets with density fitting. Elements beyond Kr have scalar-relativistic core potentials, and lighter ones no relativity.", "search": "The learned potential OrbMol-v2 searched each molecule's shapes, conformers and spins. It sought the path from random guesses with the bonds half made, and by drawing the free molecules together, and followed each saddle down on both sides. Isomers of one complex are taken to interconvert freely.", "structures": "The lowest few forms of each molecule and the lowest path's saddles were relaxed in ωB97X-D3(BJ), in def2-TZVP with def2-SVP on C and H. So were that path's intermediates, and the reactants' complex and the deepest one where the potential binds them by over 34 kJ/mol, in one whole spin. That functional also gave the harmonic vibrations (by finite differences), the dipoles, the Mayer bond orders and the Hirshfeld charges, whose free atoms are spherical, spin-restricted Hartree–Fock ones.", "energies": "Single points on those structures in def2-TZVPD, with no counterpoise correction. ωB97M-V is the main method, and each molecule has the spin that is lowest in it. Open shells are unrestricted, and so is a singlet saddle, pair's complex or molecule with a partly filled d shell, where ωB97X-D3(BJ) finds that lower. Those states were tested for stability only in that functional, from which the others start. The d⁰ molecules of Cr, Ru and Os were tested too, unless a doubt says otherwise, but are taken as open shells only where all four functionals prefer that by 8 kJ/mol or more, since exact exchange favours it. Other singlet molecules are restricted and untested. r²SCAN has no exact exchange, and usually puts barriers too low. Spin–orbit coupling is left out, but for the levels of free O, OH and halogen atoms, which are from separate first-order PBE0 runs in our DFT code.", "thermal_terms": "Ideal gases at 1 bar, of rigid rotors with unscaled harmonic vibrations, each in one conformer. The entropy of modes under about 100 cm⁻¹ is damped by Grimme's formula. All the methods share these terms.", "rates": "Transition-state theory from the free reactants over each saddle, with Eckart's tunnelling. That is in series with their meeting, as hard spheres 5 Å across, and with the products' parting, by detailed balance with such a meeting (or for a single product, with its falling apart at kT/h). They're forward rates, in the limit of high pressure, with any complex in a steady state. An error of 10 kJ/mol changes one eightfold at 300 °C. The shared entropies' error can be tenfold too, and isn't in the spread."}, "known_errors": ["Against measurements on small molecules, ωB97M-V missed three of our five marks. Its reaction enthalpies are off by 7 kJ/mol on average (8%) in 27 cases with no transition metal, which passed, and by 20 (24%) in 14 with one, which missed. Its 16 rates of abstraction are off threefold on average, which passed. Its 12 other rates are off twentyfold, and their changes between like cases by 106%, which missed. The worst are its only two of transition metals: Ti(NMe2)4 with NH3 is ten million times too slow, for no known reason, and Fe(CO)4 with H2, which changes spin, 20,000 times too fast. Its 20 activation energies are off by 7 kJ/mol (42%), which missed. In that order CCSD(T), which lacks that Ti case, is off by 6%, 16%, elevenfold, eightfold and 21%. Four more cases have no calculated rate. Nearly all the rates are of silanes and germanes, and none is of Mo, W, Ru, Rh or Ir, nor of an exchange between centres, a silylation, an addition to an oxo or a transfer of O.", "In 47 random cases with a rate, most of them small, a separate search from other random starts gave one over ten times higher in 1 (2%), by 300,000 times, and over ten times lower in 2.", "DFT refines only the potential's lowest saddle for a stage, unless that fails. ", "No site's model was checked against a measurement on a surface. So a small difference between two sites may be chance."], "molecules": {"MoCp2": {"spin": "triplet", "other_spins_over_it_kJ_mol": {"singlet, as one determinant that mixes spins (⟨S²⟩ is 0.99 in ωB97M-V), so the pure spin's gap can be twice this": {"ωB97M-V": 22.6, "PW6B95-D3(BJ)": 20.4, "PBE0-D3(BJ)": 22.7, "r²SCAN-D4": 25.3}}, "charges_e": ["Mo +0.36"], "dipole_D": 0.05, "symmetry_number": 10}, "SiH(OSiH3)3": {"spin": "singlet", "reacting_bonds": ["H–Si 1.47 Å, order 0.97"], "dipole_D": 0.9, "symmetry_number": 3}, "MoH(Si(OSiH3)3)Cp2": {"spin": "singlet", "reacting_bonds": ["Mo–H 1.68 Å, order 0.74", "Mo–Si 2.45 Å, order 0.92"], "charges_e": ["Mo +0.32"], "dipole_D": 4.59, "symmetry_number": 1}}, "the_parted_bond_in_the_product": "H–Si 2.24 Å, order 0.12", "reaction_enthalpy_at_298_K_kJ_mol": {"ωB97M-V": -158.4, "PW6B95-D3(BJ)": -171.6, "PBE0-D3(BJ)": -167.0, "r²SCAN-D4": -161.8, "range": "13.2 kJ/mol, 8% of their mean size", "signs": "agree"}, "of_which_zero_point_kJ_mol": 12.7, "reaction_entropy_at_298_K_J_mol_K": -219.2, "ωB97M-V_reaction_free_energy_at_1_bar_kJ_mol": {"100 °C": -77.2, "200 °C": -56.3, "300 °C": -35.8, "400 °C": -15.6}, "paths": [{"whole_spin": "singlet", "tries": 88, "path": "The lowest found. A lower one may exist.", "stages": [{"saddle_between": "the reactants' complex and the product, by descents in DFT", "imaginary_mode_cm-1": "117i", "enthalpy_over_the_free_reactants_at_298_K_kJ_mol": {"ωB97M-V": 16.4, "PW6B95-D3(BJ)": 4.6, "PBE0-D3(BJ)": 9.0, "r²SCAN-D4": 11.9, "range": "11.8 kJ/mol, 113% of their mean size", "signs": "agree"}, "of_which_zero_point_kJ_mol": 3.0, "entropy_at_298_K_J_mol_K": -178.8, "parting": ["H–Si 1.48 Å, order 0.89"], "forming": ["Mo–H 2.46 Å, order 0.09", "Mo–Si 3.59 Å, order 0.10"], "charge_on_the_first_reactants_atoms_e": 0.04, "spin_on_them": 0.04, "structure_Å": "Mo 0.00 0.00 0.00; C 0.91 1.48 -1.42; H 1.52 1.21 -2.28; C -0.51 1.65 -1.39; H -1.19 1.50 -2.24; C -0.90 2.10 -0.09; H -1.91 2.35 0.24; C 0.28 2.20 0.69; H 0.32 2.51 1.74; C 1.39 1.82 -0.11; H 2.43 1.80 0.21; C -1.26 -1.47 -1.09; H -1.85 -1.18 -1.96; C -1.71 -1.48 0.27; H -2.71 -1.22 0.62; C -0.64 -1.97 1.07; H -0.67 -2.11 2.15; C 0.47 -2.24 0.22; H 1.44 -2.61 0.55; C 0.10 -1.93 -1.13; H 0.71 -2.09 -2.02; Si -1.84 0.70 3.58; H -2.27 1.71 2.59; H -2.40 1.06 4.91; H -2.34 -0.64 3.20; O -0.20 0.71 3.72; Si 1.17 -0.08 3.40; H 1.49 -0.12 1.96; O 1.10 -1.61 3.95; Si 1.75 -2.40 5.23; H 1.57 -1.61 6.48; H 1.04 -3.70 5.36; H 3.19 -2.64 5.01; O 2.37 0.71 4.18; Si 2.42 2.10 5.07; H 1.61 1.95 6.31; H 1.88 3.24 4.28; H 3.83 2.35 5.42"}]}, {"whole_spin": "triplet", "tries": 260, "path": "The lowest found. A lower one may exist.", "stages": [{"imaginary_mode_cm-1": "80i", "enthalpy_over_the_free_reactants_at_298_K_kJ_mol": {"ωB97M-V": 17.8, "PW6B95-D3(BJ)": 2.0, "PBE0-D3(BJ)": 9.5, "r²SCAN-D4": 11.7, "range": "15.8 kJ/mol, 154% of their mean size", "signs": "too near zero to tell"}, "of_which_zero_point_kJ_mol": 6.8, "entropy_at_298_K_J_mol_K": -203.9, "parting": ["H–Si 1.51 Å, order 0.74"], "forming": ["Mo–H 2.12 Å, order 0.19", "Mo–Si 2.89 Å, order 0.35"], "charge_on_the_first_reactants_atoms_e": 0.21, "spin_on_them": 1.83, "structure_Å": "Mo 0.00 0.00 0.00; C -0.28 1.67 -1.53; H -0.73 1.46 -2.50; C -0.98 2.01 -0.34; H -2.05 2.15 -0.25; C -0.01 2.21 0.70; H -0.21 2.60 1.69; C 1.29 1.98 0.13; H 2.23 2.05 0.67; C 1.12 1.64 -1.23; H 1.91 1.38 -1.93; C -1.61 -1.56 -0.16; H -2.67 -1.29 -0.19; C -0.85 -1.90 1.01; H -1.24 -1.99 2.02; C 0.46 -2.27 0.58; H 1.27 -2.57 1.23; C 0.52 -2.13 -0.83; H 1.40 -2.31 -1.45; C -0.76 -1.71 -1.30; H -1.04 -1.54 -2.33; Si -2.45 0.90 2.91; H -2.48 2.32 2.46; H -3.27 0.78 4.14; H -3.03 0.05 1.85; O -0.93 0.44 3.29; Si 0.62 0.12 2.82; H 1.42 -0.13 1.56; O 0.93 -1.27 3.65; Si 0.12 -1.97 4.90; H -1.23 -2.42 4.45; H 0.89 -3.15 5.34; H -0.05 -1.03 6.03; O 1.45 1.39 3.46; Si 1.02 2.49 4.59; H 0.61 1.83 5.86; H -0.10 3.33 4.10; H 2.19 3.36 4.85"}], "lowest_complexes_found": [{"what": "the reactants' complex", "enthalpy_over_the_free_reactants_at_298_K_kJ_mol": {"ωB97M-V": -23.6, "PW6B95-D3(BJ)": -27.5, "PBE0-D3(BJ)": -25.2, "r²SCAN-D4": -22.1, "range": "5.4 kJ/mol, 22% of their mean size", "signs": "agree"}, "entropy_at_298_K_J_mol_K": -156.2, "parting": ["H–Si 1.47 Å, order 0.97"], "forming": ["Mo–H 3.73 Å, order 0.00", "Mo–Si 4.30 Å, order 0.02"], "charge_on_the_first_reactants_atoms_e": 0.02, "spin_on_them": 1.97}]}], "rates": {"whole_spin": "singlet", "°C": [100, 200, 300, 400], "log10_rate_constant_cm3_per_molecule_and_s": {"ωB97M-V": [-18.1, -17.6, -17.2, -16.8], "PW6B95-D3(BJ)": [-16.5, -16.3, -16.1, -15.9], "PBE0-D3(BJ)": [-17.1, -16.7, -16.5, -16.3], "r²SCAN-D4": [-17.5, -17.1, -16.7, -16.5], "range": [1.6, 1.3, 1.1, 0.9]}, "ωB97M-V_log10_chance_per_collision": [-8.5, -8.0, -7.6, -7.3], "ωB97M-V_limited_at_300_°C_by": "a saddle", "ωB97M-V_tunnelling_factor_at_the_highest_saddle": [1.0, 1.0, 1.0, 1.0]}, "doubts": ["Some of these results are doubtful; see the notes after them."], "notes_on_the_results": {"doubts": ["The singlet saddle mixes spins (⟨S²⟩ is 0.88 in ωB97M-V, for 0), so one determinant describes it poorly, and nothing was projected out.", "The rate is the singlet path's, which the reactants in their lowest spins can reach only by a change of spin. That crossing wasn't calculated, and can make it far slower.", "The triplet path, which the reactants enter with no crossing, gives a log10 rate constant of -18.2 at 300 °C in ωB97M-V, which is what would remain if they never crossed on the way in."]}, "run_times": ["search over shapes, conformers and spins, with the learned potential OrbMol-v2, 2 runs (17 to 21 atoms): 73 to 271 s each on 4 vCPUs (AMD EPYC).", "ωB97X-D3(BJ) relaxations and vibrations, and single points in four functionals, in PySCF, 2 runs (17 to 21 atoms): 1,118 to 5,452 s each on 8 vCPUs (AMD EPYC).", "search over shapes, conformers and spins, with the learned potential OrbMol-v2 (38 atoms): 534 s on 16 vCPUs (AMD EPYC).", "ωB97X-D3(BJ) relaxations and vibrations, and single points in four functionals, in PySCF (38 atoms): 13,477 s on 32 vCPUs (AMD EPYC).", "search for a reaction's path, with the learned potential OrbMol-v2, 3 runs (38 atoms): 1,418 to 3,031 s each on 16 vCPUs (Intel Xeon).", "single points along a path in PySCF, with no result as it passed its time limit: 60,004 s on 32 vCPUs (AMD EPYC).", "ωB97X-D3(BJ) single points along a path, and a saddle search from its top, in PySCF (38 atoms): 48,237 s on 60 vCPUs (Intel Xeon).", "ωB97X-D3(BJ) saddle search and vibrations, and single points in four functionals, in PySCF (38 atoms): 16,707 s on 32 vCPUs (AMD EPYC).", "ωB97X-D3(BJ) relaxation of a complex, its vibrations, and single points in four functionals, in PySCF (38 atoms): 23,887 s on 32 vCPUs (AMD EPYC)."]}